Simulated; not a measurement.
{"series": "Local modes of Al_Hf–N_O(+1) across hosts", "what_changes": "the host", "about": "These values are gathered from the members' own records, and the series may have further members that aren't given here. A pair of members is compared in the methods that have both. The methods disagree on it if two put it in opposite orders, each by more than any stated margin, and it's otherwise too close to tell if one is within that margin. Signs are counted likewise. A percentage is null where the mean size is within the margin. Agreement between methods doesn't show that they're right.", "quantities": [{"quantity": "the harmonic wavenumber of the highest local vibrational mode of the defect's light atoms and their neighbours, in cm⁻¹", "methods_and_checks": ["Plane-wave PAW DFT in VASP, by finite displacements, in cells of 64 to 224 sites. Each method relaxes the defect itself, on one fixed lattice. A mode counts as local only outside the host's phonon bands, so a defect with none may still vibrate faster than one whose mode lies in a gap between them. Another method's value is for the mode that is highest in r²SCAN, though it may not be that method's own highest. It's r²SCAN's value times their ratio, which may be from a smaller cell or fewer k-points. A small v is a vacancy. For modes of heavier atoms, r²SCAN passed a check against 45 measured lines in semiconductors, with none in an oxide. It found no mode for one. Its harmonic values of the rest were 2.0% off on average and 9% at worst, and its changes between defects in one host were 8% off, with the right sign in 269 of the 270 that were over 3%. HSE06 was about 2% off, and PBEsol and RPBE 3 to 4% too low."], "members": [{"member": "Hf₀.₅Zr₀.₅O₂ in hafnia's polar orthorhombic form, with Hf and Zr in alternate (001) planes", "note": "In r²SCAN it lies 19% above the host's phonon bands. The light atom with the largest share is N (48%), which is nearest to O at 1.42 Å and Al at 1.92 Å.", "r²SCAN": 929.0, "HSE06": 1008.0, "PBEsol": 951.0, "RPBE": 913.0}, {"member": "polar orthorhombic HfO₂", "note": "In r²SCAN it lies 17% above the host's phonon bands. The light atom with the largest share is N (49%), which is nearest to O at 1.43 Å and Al at 1.92 Å.", "r²SCAN": 919.0, "HSE06": 1002.0, "PBEsol": 940.0, "RPBE": 905.0}], "agreement": {"margin": 10.0, "all methods": {"on_each_member's_sign": {"agree": 2, "disagree": 0}, "on_each_pair's_order": {"agree": 0, "disagree": 0, "too_close_to_tell": 1}}, "HSE06 against r²SCAN": {"on_each_member's_sign": {"agree": 2, "disagree": 0}, "on_each_pair's_order": {"agree": 0, "disagree": 0, "too_close_to_tell": 1}, "mean_difference": 81.0, "mean_absolute_difference_as_percent_of_the_mean_size": 8.8, "mean_absolute_difference_in_changes_between_members_as_percent_of_their_mean_size": null}, "PBEsol against r²SCAN": {"on_each_member's_sign": {"agree": 2, "disagree": 0}, "on_each_pair's_order": {"agree": 0, "disagree": 0, "too_close_to_tell": 1}, "mean_difference": 21.5, "mean_absolute_difference_as_percent_of_the_mean_size": 2.3, "mean_absolute_difference_in_changes_between_members_as_percent_of_their_mean_size": null}, "RPBE against r²SCAN": {"on_each_member's_sign": {"agree": 2, "disagree": 0}, "on_each_pair's_order": {"agree": 0, "disagree": 0, "too_close_to_tell": 1}, "mean_difference": -15.0, "mean_absolute_difference_as_percent_of_the_mean_size": 1.6, "mean_absolute_difference_in_changes_between_members_as_percent_of_their_mean_size": null}}}]}